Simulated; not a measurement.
{"material": "P-3m1 Cs₂PtC₂(11-20) on P2/c InNbO₄(010)", "family": "junctions of semiconductors and insulators", "design": {"substrate": "InNbO4", "film": "Cs2PtC2", "fit": 1}, "method": "One abrupt interface between two stoichiometric slabs in vacuum, at 0 K, with the film strained to the substrate. Indices are on the axes of each space group's standard setting. Each crystal was relaxed beforehand in r²SCAN+rVV10 in VASP. The learned potential PET-MAD ranked its faces and endings, and with D3 chose the arrangement, and but for magnetic metals and some other magnets set the film's thinning and inner displacements and each slab's far face, which DFT holds as they are. r²SCAN+rVV10 in our DFT code (PAW, 480 eV, dipole correction) relaxed up to 6 Å on each side of the interface, and the same atoms of each slab alone, for up to three pairs of endings. The values are those of the pair with the highest work of separation less the cost of its two cuts, which is the potential's less what the bare slabs gain in DFT. Band edges are those of the unstrained bulk crystals in HSE06, plus any spin–orbit shift from r²SCAN in VASP, lined up by the atoms' potentials in each slab's middle, and followed to the interface along any field there.", "check_against_measurements": {"summary": "The valence offsets were compared with published measurements on 103 pairs, whatever face was measured, and the conduction offsets on 40, many of them derived from measured gaps. They were 0.91 and 0.93 eV off (root mean square). Half of the valence offsets were within 0.38 eV, but 19 missed by over 1 eV, and the worst by 3.9 eV. Sorted afterwards, those with a face that is said to be made neutral by a partly filled plane, or with a warning of a field, did no better than predicting no change, and those with a gap of over 6 eV were about 1.2 eV off. The work and the dipole are unchecked. About a fifth of the library was added after this comparison: most of its magnets, ordered alloys and semimetals, every crystal of over 24 atoms, and those with Pr, Nd or a noble gas.", "properties": {"valence offset": {"bar": "missed, with a mean error in a change of 0.92 eV, against a bar of 0.35 and 1.76 for predicting no change", "least_change_taken_as_resolved": "0.95 eV"}, "conduction offset": {"bar": "missed, with a mean error in a change of 0.70 eV, against a bar of 0.35 and 1.42 for predicting no change", "least_change_taken_as_resolved": "0.95 eV"}}}, "warnings": ["Nothing tests how far the two crystals would react in time, or whether this interface could be grown. Other faces, endings or oxygen contents can give very different values."], "substrate": {"formula": "InNbO4", "space_group": "P2/c", "lattice_lengths_A": [4.849, 5.783, 5.146], "face": "(010)", "cells_in_the_ending": 1, "outer_planes_before_relaxing": "O₂, In at 0.4 Å, Nb at 1.2 Å, O₂ at 1.6 Å", "on_the_relaxed_bare_face": "each element's outermost atom lies at a depth of 0.0 Å for O, 0.6 Å for In and 1.1 Å for Nb", "hse06_gap_eV": 4.87, "r2scan_rvv10_gap_without_spin_orbit_coupling_eV": 3.82, "spin_orbit_coupling_included": true, "bare_ionisation_energy_eV": 8.01, "bare_electron_affinity_eV": 3.14}, "film": {"formula": "Cs2PtC2", "space_group": "P-3m1", "lattice_lengths_A": [5.638, 5.638, 5.199], "face": "(11-20)", "cells_in_the_ending": 1, "outer_planes_before_relaxing": "Cs₂PtC₂, Cs₂PtC₂ at 2.8 Å", "on_the_relaxed_bare_face": "each element's outermost atom lies at a depth of 0.0 Å for Cs, 0.3 Å for C and 0.3 Å for Pt", "note": "The lattice lengths are the unstrained crystal's, and the bare levels the strained film's.", "hse06_gap_eV": 1.51, "r2scan_rvv10_gap_without_spin_orbit_coupling_eV": 1.31, "spin_orbit_coupling_included": true, "bare_ionisation_energy_eV": 2.69, "bare_electron_affinity_eV": 1.17}, "fit": "1 cell of Cs₂PtC₂(11-20) on 2 of InNbO₄(010), with [0001] along [001], in 49.9 Å² and 136 atoms; the film is strained by +0.1% and −1.8% in the plane and +0.1% along its normal", "values": {"valence_offset_eV": 3.48, "conduction_offset_eV": 0.12, "work_of_separation_J_per_m2": 0.97, "shortest_distance_across_A": 2.64, "interface_dipole_eV": -1.84, "alignment": "between types I and II, as the two conduction edges are nearly level"}, "standard_errors": {}, "definitions": {"valence_offset_eV": "The film's valence edge less the substrate's.", "conduction_offset_eV": "The film's conduction edge less the substrate's.", "work_of_separation_J_per_m2": "The energy to part the interface into two relaxed slabs, with the film still strained.", "shortest_distance_across_A": "The shortest distance between an atom of the substrate and one of the film.", "interface_dipole_eV": "How far joining raises the film's levels against the substrate's, from where a common vacuum level puts them."}, "search": ["the learned potential PET-MAD, with D3's dispersion, relaxed 32 placings, and has a work of separation of 1.02 J/m² for this one", "InNbO₄ ends, before relaxing and in one cell of its face, in O₂, In at 0.4 Å, Nb at 1.2 Å, O₂ at 1.6 Å", "Cs₂PtC₂ ends, before relaxing and in one cell of its face, in Cs₂PtC₂, Cs₂PtC₂ at 2.8 Å"], "other_endings": [], "bonding": "shortest distance across 2.64 Å (Pt–In, the film's atom first); contacts within 1.17 times their covalent radii and 0.7 Å of both atoms' shortest: Pt–In 2.0 per nm² at 2.64 Å, Cs–O 14.0 per nm² at 3.01–3.60 Å", "structure": {"cell_A": [[0.092, 5.145, 0.0], [-9.698, 0.0, 0.0], [0.0, 0.0, 57.6]], "symbols": "O O In Nb O O O O Nb In O O O O In Nb O O O O Nb In O O O O In Nb O O O O Nb In O O O O In Nb O O O O Nb In O O O O In Nb O O O O Nb In O O O O In Nb O O O O Nb In O O O O In Nb O O O O Nb In O O O O In Nb O O O O Nb In O O Cs Cs Pt C C Cs Cs Pt C C Cs Cs Pt C C Cs Cs Pt C C Cs Cs Pt C C Cs Cs Pt C C Cs Cs Pt C C Cs Cs Pt C C", "substrate_atoms": 96, "positions_from_the_learned_potential_A": [[-3.55, 2.28, 6.72], [-1.26, 0.3, 6.72], [0.06, 3.87, 7.3], [-2.41, 1.29, 7.81], [-3.4, 4.9, 8.37], [-1.32, 2.83, 8.37], [-1.36, 0.29, 9.51], [-3.44, 2.29, 9.51], [-2.35, 3.86, 10.0], [-9.68, 1.29, 10.75], [-1.11, 3.07, 11.16], [-3.6, 4.65, 11.16], [-3.64, 2.07, 12.5], [-1.16, 0.51, 12.5], [0.07, 3.86, 12.87], [-2.4, 1.29, 13.68], [-3.38, 4.83, 14.12], [-1.33, 2.89, 14.12], [-1.37, 0.31, 15.3], [-3.43, 2.26, 15.3], [-2.36, 3.86, 15.74], [0.02, 1.29, 16.55], [-1.11, 3.08, 16.92], [-3.6, 4.64, 16.92], [-3.64, 2.07, 18.28], [-1.16, 0.51, 18.28], [0.07, 3.86, 18.65], [-2.4, 1.29, 19.46], [-3.38, 4.83, 19.91], [-1.33, 2.89, 19.91], [-1.37, 0.31, 21.08], [-3.43, 2.26, 21.08], [-2.36, 3.86, 21.53], [0.02, 1.29, 22.33], [-1.11, 3.08, 22.7], [-3.6, 4.64, 22.7], [-3.62, 2.12, 24.04], [-1.14, 0.55, 24.09], [-9.63, 3.86, 24.36], [-2.33, 1.44, 25.21], [-3.45, 5.07, 25.74], [-1.35, 3.06, 25.65], [-1.33, 0.48, 26.93], [-3.43, 2.52, 26.78], [-2.34, 4.07, 27.35], [-9.66, 1.28, 28.34], [-1.27, 3.07, 28.43], [-3.53, 4.98, 28.56], [-8.4, 2.28, 6.72], [-6.11, 0.3, 6.72], [-4.78, 3.87, 7.3], [-7.26, 1.29, 7.81], [-8.25, 4.9, 8.37], [-6.17, 2.83, 8.37], [-6.21, 0.29, 9.51], [-8.29, 2.29, 9.51], [-7.2, 3.86, 10.0], [-4.83, 1.29, 10.75], [-5.96, 3.07, 11.16], [-8.45, 4.65, 11.16], [-8.49, 2.07, 12.5], [-6.01, 0.51, 12.5], [-4.78, 3.86, 12.87], [-7.25, 1.29, 13.68], [-8.23, 4.83, 14.12], [-6.18, 2.89, 14.12], [-6.22, 0.31, 15.3], [-8.28, 2.26, 15.3], [-7.2, 3.86, 15.74], [-4.83, 1.29, 16.55], [-5.96, 3.08, 16.92], [-8.45, 4.64, 16.92], [-8.49, 2.07, 18.28], [-6.01, 0.51, 18.28], [-4.78, 3.86, 18.65], [-7.25, 1.29, 19.46], [-8.23, 4.83, 19.91], [-6.18, 2.89, 19.91], [-6.22, 0.31, 21.08], [-8.28, 2.26, 21.08], [-7.2, 3.86, 21.53], [-4.83, 1.29, 22.33], [-5.96, 3.08, 22.7], [-8.45, 4.64, 22.7], [-8.51, 2.02, 24.08], [-6.03, 0.45, 24.03], [-4.78, 3.86, 24.48], [-7.32, 1.14, 25.2], [-8.21, 4.66, 25.64], [-6.1, 2.65, 25.73], [-6.22, 0.04, 26.76], [-8.32, 2.09, 26.92], [-7.21, 3.64, 27.34], [-4.83, 1.28, 27.5], [-6.03, 2.73, 28.54], [-8.27, 4.65, 28.43], [-1.85, 4.66, 50.87], [-7.81, 3.09, 50.88], [-4.89, 1.27, 50.37], [-4.85, 4.47, 50.38], [-4.82, 3.21, 50.38], [-6.49, 4.97, 47.73], [-3.18, 2.76, 47.74], [-0.03, 1.32, 48.16], [0.0, 4.52, 48.13], [0.02, 3.26, 48.13], [-1.55, 5.0, 45.06], [-8.1, 2.71, 45.05], [-4.88, 1.3, 45.05], [-4.75, 4.49, 45.05], [-4.91, 3.25, 45.06], [-6.4, 5.0, 42.23], [-3.26, 2.71, 42.23], [-0.03, 1.3, 42.23], [-9.6, 4.49, 42.23], [-0.06, 3.25, 42.23], [-1.55, 5.0, 39.41], [-8.1, 2.71, 39.41], [-4.88, 1.3, 39.41], [-4.75, 4.49, 39.41], [-4.91, 3.25, 39.41], [-6.4, 5.0, 36.59], [-3.26, 2.71, 36.59], [-0.03, 1.3, 36.59], [-9.6, 4.49, 36.59], [-0.06, 3.25, 36.59], [-1.63, 4.88, 33.75], [-8.0, 2.75, 33.78], [-4.86, 1.32, 33.76], [-4.82, 4.52, 33.76], [-4.81, 3.26, 33.75], [-6.4, 4.91, 30.71], [-3.18, 2.57, 30.64], [-9.66, 1.32, 30.98], [0.07, 4.52, 31.09], [-9.62, 3.26, 31.08]], "relaxed_positions_A": [[-3.55, 2.28, 6.72], [-1.26, 0.3, 6.72], [0.06, 3.87, 7.3], [-2.41, 1.29, 7.81], [-3.4, 4.9, 8.37], [-1.32, 2.83, 8.37], [-1.36, 0.29, 9.51], [-3.44, 2.29, 9.51], [-2.35, 3.86, 10.0], [-9.68, 1.29, 10.75], [-1.11, 3.07, 11.16], [-3.6, 4.65, 11.16], [-3.64, 2.07, 12.5], [-1.16, 0.51, 12.5], [0.07, 3.86, 12.87], [-2.4, 1.29, 13.68], [-3.38, 4.83, 14.12], [-1.33, 2.89, 14.12], [-1.37, 0.31, 15.3], [-3.43, 2.26, 15.3], [-2.36, 3.86, 15.74], [0.02, 1.29, 16.55], [-1.11, 3.08, 16.92], [-3.6, 4.64, 16.92], [-3.64, 2.07, 18.28], [-1.16, 0.51, 18.28], [0.07, 3.86, 18.65], [-2.4, 1.29, 19.46], [-3.38, 4.83, 19.91], [-1.33, 2.89, 19.91], [-1.37, 0.31, 21.08], [-3.43, 2.26, 21.08], [-2.36, 3.86, 21.53], [0.02, 1.29, 22.33], [-1.11, 3.08, 22.7], [-3.6, 4.64, 22.7], [-3.62, 2.13, 24.03], [-1.15, 0.55, 24.07], [-9.63, 3.86, 24.38], [-2.33, 1.43, 25.22], [-3.45, 5.07, 25.74], [-1.36, 3.05, 25.64], [-1.33, 0.48, 26.91], [-3.45, 2.53, 26.76], [-2.35, 4.07, 27.36], [-9.67, 1.28, 28.37], [-1.28, 3.06, 28.41], [-3.53, 4.98, 28.55], [-8.4, 2.28, 6.72], [-6.11, 0.3, 6.72], [-4.78, 3.87, 7.3], [-7.26, 1.29, 7.81], [-8.25, 4.9, 8.37], [-6.17, 2.83, 8.37], [-6.21, 0.29, 9.51], [-8.29, 2.29, 9.51], [-7.2, 3.86, 10.0], [-4.83, 1.29, 10.75], [-5.96, 3.07, 11.16], [-8.45, 4.65, 11.16], [-8.49, 2.07, 12.5], [-6.01, 0.51, 12.5], [-4.78, 3.86, 12.87], [-7.25, 1.29, 13.68], [-8.23, 4.83, 14.12], [-6.18, 2.89, 14.12], [-6.22, 0.31, 15.3], [-8.28, 2.26, 15.3], [-7.2, 3.86, 15.74], [-4.83, 1.29, 16.55], [-5.96, 3.08, 16.92], [-8.45, 4.64, 16.92], [-8.49, 2.07, 18.28], [-6.01, 0.51, 18.28], [-4.78, 3.86, 18.65], [-7.25, 1.29, 19.46], [-8.23, 4.83, 19.91], [-6.18, 2.89, 19.91], [-6.22, 0.31, 21.08], [-8.28, 2.26, 21.08], [-7.2, 3.86, 21.53], [-4.83, 1.29, 22.33], [-5.96, 3.08, 22.7], [-8.45, 4.64, 22.7], [-8.5, 2.03, 24.07], [-6.03, 0.45, 24.03], [-4.78, 3.86, 24.51], [-7.32, 1.14, 25.22], [-8.2, 4.66, 25.64], [-6.11, 2.64, 25.74], [-6.2, 0.04, 26.75], [-8.32, 2.09, 26.91], [-7.21, 3.64, 27.36], [-4.83, 1.28, 27.53], [-6.03, 2.73, 28.55], [-8.27, 4.66, 28.41], [-1.81, 4.65, 50.84], [-7.77, 3.08, 50.85], [-4.85, 1.26, 50.34], [-4.81, 4.46, 50.34], [-4.78, 3.2, 50.35], [-6.45, 4.96, 47.7], [-3.15, 2.75, 47.71], [0.0, 1.31, 48.12], [0.04, 4.51, 48.09], [0.06, 3.25, 48.09], [-1.51, 4.99, 45.02], [-8.07, 2.7, 45.02], [-4.84, 1.29, 45.02], [-4.71, 4.48, 45.02], [-4.87, 3.23, 45.02], [-6.36, 4.99, 42.2], [-3.22, 2.7, 42.2], [0.01, 1.29, 42.2], [-9.56, 4.48, 42.2], [-0.02, 3.23, 42.2], [-1.51, 4.99, 39.38], [-8.07, 2.7, 39.38], [-4.84, 1.29, 39.38], [-4.71, 4.48, 39.38], [-4.87, 3.23, 39.38], [-6.36, 4.99, 36.56], [-3.22, 2.7, 36.56], [0.01, 1.29, 36.56], [-9.56, 4.48, 36.55], [-0.02, 3.23, 36.56], [-1.61, 4.92, 33.8], [-7.97, 2.77, 33.8], [-4.83, 1.29, 33.7], [-4.79, 4.49, 33.69], [-4.78, 3.23, 33.69], [-6.38, 5.01, 30.73], [-3.19, 2.67, 30.72], [-9.68, 1.28, 31.01], [0.06, 4.49, 31.07], [-9.63, 3.23, 31.07]], "largest_force_eV_per_A": 0.052}, "run_times": ["structure search with the learned potential PET-MAD and D3 (136 atoms): 280 s on 16 vCPUs (AMD EPYC).", "r²SCAN+rVV10 potentials and edges of a bulk crystal in our DFT code, 2 runs (5 to 12 atoms): 6 to 7 s each on 16 vCPUs (AMD EPYC).", "HSE06 band edges of a bulk crystal in our DFT code, 2 runs (5 to 12 atoms): 8 to 10 s each on 16 vCPUs (AMD EPYC).", "r²SCAN+rVV10 relaxation of a slab in our DFT code, 3 runs (40 to 136 atoms): 86 to 814 s each on 16 vCPUs (Intel Xeon).", "r²SCAN+rVV10 single point of a slab in our DFT code, 3 runs (40 to 136 atoms): 26 to 131 s each on 16 vCPUs (Intel Xeon)."]}